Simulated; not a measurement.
{"formula": "FrLiMgPo2", "space_group": "I-4m2", "property": "band gap", "method": {"name": "HSE06, without phonons or spin–orbit coupling, but for the values that name the coupling", "program": "dft", "known_error": "We have no test against measurement on compounds of Po or At, and in our tests on 56 of Tl, Pb or Bi, HSE06 without spin–orbit coupling missed the measured gap by 0.5 eV on average, and was usually too wide."}, "notes": ["HSE06's band edges were sought on its k-mesh, at points where the ground state's bands lie at or near their edges, and where its own levels pointed to a narrower gap. So a place that symmetry doesn't fix is usually taken from those bands, and is only rough.", "The change that spin–orbit coupling makes to the gap is from HSE06 made self-consistent with it.", "In our tests on 16 gaps under 4 eV, HSE06 with the coupling was 0.2 eV narrower than measured on average, and it can be 1 eV narrower in an ionic crystal.", "Coordinates of k are in the reciprocal axes of the conventional cell.", "The remaining notes are on the crystal's structure and ground state.", "Nearly all the compounds of Fr and Po from which the hull is built are copies of like elements' compounds, so a missing competing phase is likelier than usual."], "structure": {"cell": {"a": 4.742, "c": 16.035}, "sites": [["Fr", "2a", 0, 0, 0], ["Li", "2c", 0, 0.5, 0.25], ["Mg", "2d", 0, 0.5, 0.75], ["Po", "4e", 0, 0, 0.3545]], "relaxed_in": "r²SCAN+rVV10", "starting_structure": "a guess, made by putting other elements into another crystal's structure, with its cell estimated from like compounds, by learned potentials and a fit to DFT's volumes"}, "values": {"band_gap_eV": 2.1, "gap_type": "indirect, but nearly direct", "valence_top_at": "near k = (0.1, 0.1, 0)", "conduction_bottom_at": "Γ", "least_direct_gap_eV": 2.12, "least_direct_gap_at": "Γ", "band_gap_with_spin_orbit_eV": 1.3, "gap_type_with_spin_orbit": "direct, or nearly so", "least_direct_gap_with_spin_orbit_eV": 1.3}, "ground_state": {"method": "r²SCAN+rVV10", "program": "dft", "energy_above_hull_meV_per_atom": 0, "band_gap_eV": 1.96, "band_gap_with_spin_orbit_eV": 1.26, "magnetic_order": "none"}, "notes_on_the_results": {"notes": ["At their nearest, the two edges' k-points lie 0.20 Å⁻¹ apart."]}, "run_times": {"this_property": ["HSE06 single point with band energies, 2 runs (5 atoms): 14 s (75 k-points, bands at 3 k-points) and 15 s (25 k-points, bands at 2 k-points) on 16 vCPUs.", "HSE06+SOC single point with band energies (5 atoms, 25 k-points, bands at 2 k-points): 3.2 min on 32 vCPUs (Intel Xeon).", "Together these used 1.8 vCPU-hours."]}}